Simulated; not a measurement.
{"subject": "Diffusion of Rh's own atoms along the Σ11 (113)[1-10] symmetric tilt boundary of Rh (fcc)", "series": ["Solutes and the host's own atoms diffusing along the Σ11 (113)[1-10] symmetric tilt boundary of Rh (fcc), in which the moving element changes", "Diffusion of the host's own atoms along grain boundaries of Rh (fcc), in which the boundary changes", "Diffusion of the host's own atoms along the Σ11 (113)[1-10] symmetric tilt boundary of metals, in which the host changes"], "method": "Plane-wave PAW r²SCAN, at a cutoff of 450 eV, with no spin–orbit coupling, zero-point energy, tunnelling or entropy. The periodic cell has 168 sites and one defect, 8.9 Å from its images. Its size is fixed, as are the atoms at its second boundary, 13.9 Å away. The perfect crystal's cell has 108 sites, and meshes that are about as dense. A learned potential proposed the defect's forms and the hops between them, some of several atoms at once, within about 4.5 Å of the boundary. An optimiser of ours then relaxed on r²SCAN's forces the forms that might be lowest, and the forms and saddles of the lowest routes, aiming at 0.03 eV/Å, on 5 k-points and with a Gaussian smearing of 0.25 eV. Those runs had no spin. Each relaxed hop was traced from end to end, in steps that move no atom by more than about 1 Å, so a short one may have no points but its ends and its top. No frequencies were calculated. Each energy is a single point on 24 k-points, with a search for lower electronic states, extrapolated from a smearing of 0.15 eV. There the program solves a few k-points and interpolates to the rest, and the search's trials take a coarser mesh. The other methods are such single points on r²SCAN's deciding structures, on 24 k-points, scaled to their own volume of Rh: PBEsol (360 eV, lengths × 0.9943) and RPBE (360 eV, lengths × 1.0142). Lengths, charges and moments are r²SCAN's. A route is a chain of hops that carries the defect on without end, at least partly along the named direction, and its migration barrier is its highest point over that defect's lowest form. An activation energy adds the cost of forming that defect, with the host's atoms taken from or given to the perfect crystal.", "known_errors": "In random cases without a gap, a second search, twice as hard and on another potential, changed the easiest direction's value by 0.03 eV on average (2% of the mean value), and by over 0.1 eV in 4 of 32, and the other direction's by 0.02 eV on average (1% of the mean value), and by over 0.1 eV in 3 of 32. In tests, mostly of metals' grain boundaries, a new search in a cell of about twice the area changed the easiest direction's value by 0.15 eV on average (8% of the mean value), and by over 0.1 eV in 7 of 12, and the other direction's by 0.13 eV on average (6% of the mean value), and by over 0.1 eV in 3 of 11. One ordered boundary or interface at 0 K isn't a real one, which is more disordered and has many routes.", "lab_check": "This sort missed its lab check, of activation energies in metals. Differences between guests in one metal were off by 0.41 eV, or 148% of their measured size. Differences between metals' self-diffusion were off by 0.50 eV, or 54% of their measured size. Most guests' measurements are of the triple product, which includes segregation, and were compared with the route's top over the guest in the perfect crystal. The median of three of our higher-energy boundaries stood for a polycrystal. Each was taken in its easiest direction, though a real polycrystal needs the harder ones too.", "clean_boundary": {"method": "r²SCAN", "crystal": "fcc", "sigma": 11, "disorientation_deg": 50.48, "energy_J_m2": 0.515, "excess_volume_A": 0.12, "work_of_separation_J_m2": 4.86, "roomiest_hole_radius_A": 2.05, "roomiest_hole_radius_in_the_bulk_A": 1.9, "repeat_in_coincidence_cells": 1, "found_by": "A search of 3,020 trials on interatomic potentials, ranked by the learned PET-MAD, varied the grains' slide, the boundary's number of atoms and its repeat, at the crystal's composition. r²SCAN relaxed the lowest candidates, and this is the lowest of those that ended soundly, or the simplest that ties with it."}, "in_the_perfect_crystal": [{"defect": "the Rh vacancy", "searched": {"PET-MAD": {"starts": 5, "forms": 1, "paths": 1}, "r²SCAN": {"forms": 1, "paths": 1}}, "forms": [{"form": "A", "emptiest_Rh_site_before_it_was_emptied": {"neighbours_A": {"Rh": [2.69, 2.69, 2.69, 2.69, 2.69, 2.69, 2.69, 2.69, 2.69, 2.69, 2.69, 2.69]}, "next_atom_beyond_those_A": 3.8, "Voronoi_volume_A3": 13.7}, "nearest_atom_to_that_site_now_A": 2.64, "over_the_lowest_form_eV": {"r²SCAN": 0.0}}], "formation_energy_eV": {"r²SCAN": 1.81, "PBEsol": 2.05, "RPBE": 1.69}, "main_hops": [{"hop": 1, "between_forms": ["A", "A"], "atoms_that_move_A": [["Rh", 2.6]], "Rh_at_the_top": {"neighbours_A": {"Rh": [2.46, 2.46, 2.46, 2.46, 2.9, 2.9, 2.9, 2.9]}, "next_atom_beyond_those_A": 3.53, "Voronoi_volume_A3": 17.2, "Bader_charge_e": 0.08}, "top_over_its_two_ends_eV": {"r²SCAN": [1.89, 1.89]}, "top_over_the_lowest_form_eV": {"r²SCAN": 1.89}}], "lowest_route_in_any_direction": {"hops_in_a_repeat": 1, "repeat_A": 2.69, "highest_hop": 1, "migration_barrier_eV": {"r²SCAN": 1.89, "PBEsol": 2.03, "RPBE": 1.74}}}, {"defect": "the Rh interstitial", "searched": {"PET-MAD": {"starts": 40, "forms": 3, "paths": 820}, "r²SCAN": {"forms": 3, "paths": 1, "further_tops_looked_at": 4}}, "forms": [{"form": "A", "Rh_atom_farthest_off_a_site": {"neighbours_A": {"Rh": [2.32, 2.32, 2.32, 2.32, 2.32, 2.32]}, "next_atom_beyond_those_A": 3.26, "Voronoi_volume_A3": 12.1, "from_the_nearest_Rh_site_A": 1.9, "Bader_charge_e": -0.0}, "host_atoms_well_off_their_sites": 1, "over_the_lowest_form_eV": {"r²SCAN": 0.0}}, {"form": "B", "Rh_atom_farthest_off_a_site": {"neighbours_A": {"Rh": [2.17, 2.36, 2.36, 2.37, 2.37, 2.73, 2.86, 2.87, 2.88, 2.88]}, "next_atom_beyond_those_A": 3.76, "Voronoi_volume_A3": 12.3, "from_the_nearest_Rh_site_A": 1.09, "Bader_charge_e": -0.01}, "host_atoms_well_off_their_sites": 2, "over_the_lowest_form_eV": {"r²SCAN": 0.24}}], "formation_energy_eV": {"r²SCAN": 6.5, "PBEsol": 7.09, "RPBE": 6.0}, "main_hops": [{"hop": 1, "between_forms": ["B", "A"], "atoms_that_move_A": [["Rh", 0.82]], "Rh_at_the_top": {"neighbours_A": {"Rh": [2.18, 2.33, 2.34, 2.34, 2.35, 2.58]}, "next_atom_beyond_those_A": 2.95, "Voronoi_volume_A3": 12.1, "Bader_charge_e": -0.0}, "top_over_its_two_ends_eV": {"r²SCAN": [0.02, 0.26]}, "top_over_the_lowest_form_eV": {"r²SCAN": 0.26}}], "lowest_route_in_any_direction": {"hops_in_a_repeat": 2, "repeat_A": 3.8, "highest_hop": 1, "migration_barrier_eV": {"r²SCAN": 0.26, "PBEsol": 0.18, "RPBE": 0.2}}}], "at_the_boundary": [{"defect": "the Rh vacancy", "searched": {"PET-MAD": {"starts": 20, "forms": 5, "paths": 17}, "r²SCAN": {"forms": 5, "paths": 3}}, "forms": [{"form": "A", "emptiest_Rh_site_before_it_was_emptied": {"height_A": 1.27, "neighbours_A": {"Rh": [2.53, 2.65, 2.65, 2.65, 2.65, 2.66, 2.69, 2.69, 2.74, 2.74, 2.74]}, "next_atom_beyond_those_A": 3.69, "Voronoi_volume_A3": 14.1}, "nearest_atom_to_that_site_now_A": 2.39, "over_the_lowest_form_eV": {"r²SCAN": 0.0}}, {"form": "B", "emptiest_Rh_site_before_it_was_emptied": {"height_A": 3.51, "neighbours_A": {"Rh": [2.65, 2.65, 2.68, 2.68, 2.68, 2.69, 2.69, 2.69, 2.69, 2.7, 2.7, 2.7]}, "next_atom_beyond_those_A": 3.79, "Voronoi_volume_A3": 13.6}, "nearest_atom_to_that_site_now_A": 2.56, "over_the_lowest_form_eV": {"r²SCAN": 0.12}}, {"form": "C", "emptiest_Rh_site_before_it_was_emptied": {"height_A": 4.65, "neighbours_A": {"Rh": [2.68, 2.69, 2.69, 2.69, 2.69, 2.69, 2.69, 2.69, 2.69, 2.69, 2.71, 2.71]}, "next_atom_beyond_those_A": 3.75, "Voronoi_volume_A3": 13.8}, "nearest_atom_to_that_site_now_A": 2.64, "over_the_lowest_form_eV": {"r²SCAN": 0.23}}, {"form": "D", "emptiest_Rh_site_before_it_was_emptied": {"height_A": 0.0, "neighbours_A": {"Rh": [2.69, 2.69, 2.72, 2.72, 2.72, 2.72, 2.74, 2.74, 2.74, 2.74, 2.74, 2.74]}, "next_atom_beyond_those_A": 3.84, "Voronoi_volume_A3": 14.5}, "nearest_atom_to_that_site_now_A": 2.67, "over_the_lowest_form_eV": {"r²SCAN": 0.24}}, {"form": "E", "emptiest_Rh_site_before_it_was_emptied": {"height_A": 2.33, "neighbours_A": {"Rh": [2.65, 2.65, 2.66, 2.69, 2.69, 2.7, 2.7, 2.7, 2.71, 2.71, 2.72, 2.72]}, "next_atom_beyond_those_A": 3.78, "Voronoi_volume_A3": 13.8}, "nearest_atom_to_that_site_now_A": 2.57, "over_the_lowest_form_eV": {"r²SCAN": 0.26}}], "formation_energy_eV": {"r²SCAN": 1.55, "PBEsol": 1.76, "RPBE": 1.44}, "main_hops": [{"hop": 1, "between_forms": ["A", "A"], "atoms_that_move_A": [["Rh", 2.62]], "Rh_at_the_top": {"height_A": 0.99, "neighbours_A": {"Rh": [2.45, 2.55, 2.55, 2.56, 2.57, 2.72, 2.74]}, "next_atom_beyond_those_A": 3.1, "Voronoi_volume_A3": 16.7, "Bader_charge_e": 0.06}, "top_over_its_two_ends_eV": {"r²SCAN": [0.77, 0.77]}, "top_over_the_lowest_form_eV": {"r²SCAN": 0.77}}, {"hop": 2, "between_forms": ["A", "E"], "atoms_that_move_A": [["Rh", 2.54]], "Rh_at_the_top": {"height_A": 1.62, "neighbours_A": {"Rh": [2.43, 2.44, 2.49, 2.56, 2.76, 2.86]}, "next_atom_beyond_those_A": 3.07, "Voronoi_volume_A3": 17.2, "Bader_charge_e": 0.06}, "top_over_its_two_ends_eV": {"r²SCAN": [1.69, 1.43]}, "top_over_the_lowest_form_eV": {"r²SCAN": 1.69}}, {"hop": 3, "between_forms": ["A", "E"], "atoms_that_move_A": [["Rh", 2.55]], "Rh_at_the_top": {"height_A": 1.73, "neighbours_A": {"Rh": [2.48, 2.48, 2.5, 2.5]}, "next_atom_beyond_those_A": 2.87, "Voronoi_volume_A3": 16.9, "Bader_charge_e": 0.05}, "top_over_its_two_ends_eV": {"r²SCAN": [1.69, 1.43]}, "top_over_the_lowest_form_eV": {"r²SCAN": 1.69}}], "lowest_route_along_[1-10]": {"hops_in_a_repeat": 1, "repeat_A": {"[1-10]": 2.69, "[33-2]": 0.0}, "highest_hop": 1, "migration_barrier_eV": {"r²SCAN": 0.77, "PBEsol": 0.82, "RPBE": 0.72}}, "lowest_route_along_[33-2]": {"hops_in_a_repeat": 2, "repeat_A": {"[1-10]": 1.34, "[33-2]": 4.46}, "highest_hop": 3, "migration_barrier_eV": {"r²SCAN": 1.69, "PBEsol": 1.81, "RPBE": 1.57}}}, {"defect": "the Rh interstitial", "searched": {"PET-MAD": {"starts": 74, "forms": 9, "paths": 121}, "r²SCAN": {"forms": 5, "paths": 5, "further_tops_looked_at": 5}}, "forms": [{"form": "A", "Rh_atom_farthest_off_a_site": {"height_A": 0.0, "neighbours_A": {"Rh": [2.29, 2.3, 2.4, 2.4, 2.41, 2.41, 2.57, 2.57]}, "next_atom_beyond_those_A": 3.22, "Voronoi_volume_A3": 11.6, "from_the_nearest_Rh_site_A": 1.83, "Bader_charge_e": -0.03}, "host_atoms_well_off_their_sites": 1, "over_the_lowest_form_eV": {"r²SCAN": 0.0}}, {"form": "B", "Rh_atom_farthest_off_a_site": {"height_A": 1.15, "neighbours_A": {"Rh": [2.37, 2.37, 2.45, 2.48, 2.64, 2.71, 2.71, 2.82, 2.82]}, "next_atom_beyond_those_A": 3.26, "Voronoi_volume_A3": 13.7, "from_the_nearest_Rh_site_A": 1.36, "Bader_charge_e": 0.01}, "host_atoms_well_off_their_sites": 3, "over_the_lowest_form_eV": {"r²SCAN": 0.72}}, {"form": "C", "Rh_atom_farthest_off_a_site": {"height_A": 0.77, "neighbours_A": {"Rh": [2.3, 2.34, 2.46, 2.52, 2.58, 2.61, 2.63, 2.65, 2.77]}, "next_atom_beyond_those_A": 3.37, "Voronoi_volume_A3": 13.1, "from_the_nearest_Rh_site_A": 1.36, "Bader_charge_e": -0.01}, "host_atoms_well_off_their_sites": 2, "over_the_lowest_form_eV": {"r²SCAN": 0.8}}, {"form": "D", "Rh_atom_farthest_off_a_site": {"height_A": 0.0, "neighbours_A": {"Rh": [2.26, 2.31, 2.55, 2.55, 2.55, 2.56, 2.61, 2.61]}, "next_atom_beyond_those_A": 3.0, "Voronoi_volume_A3": 13.1, "from_the_nearest_Rh_site_A": 1.37, "Bader_charge_e": -0.01}, "host_atoms_well_off_their_sites": 2, "over_the_lowest_form_eV": {"r²SCAN": 0.84}}, {"form": "E", "Rh_atom_farthest_off_a_site": {"height_A": 1.09, "neighbours_A": {"Rh": [2.18, 2.33, 2.33, 2.45, 2.45, 2.65, 2.77, 2.9, 2.91]}, "next_atom_beyond_those_A": 3.38, "Voronoi_volume_A3": 12.7, "from_the_nearest_Rh_site_A": 1.13, "Bader_charge_e": -0.0}, "host_atoms_well_off_their_sites": 2, "over_the_lowest_form_eV": {"r²SCAN": 2.03}}], "formation_energy_eV": {"r²SCAN": 4.18, "PBEsol": 4.51, "RPBE": 3.83}, "main_hops": [{"hop": 1, "between_forms": ["A", "A"], "atoms_that_move_A": [["Rh", 2.11], ["Rh", 1.8], ["Rh", 1.8]], "Rh_at_the_top": {"height_A": 0.0, "neighbours_A": {"Rh": [2.32, 2.32, 2.43, 2.44, 2.54, 2.54]}, "next_atom_beyond_those_A": 3.15, "Voronoi_volume_A3": 14.2, "Bader_charge_e": 0.05}, "top_over_its_two_ends_eV": {"r²SCAN": [0.66, 0.66]}, "top_over_the_lowest_form_eV": {"r²SCAN": 0.66}}, {"hop": 2, "between_forms": ["A", "A"], "atoms_that_move_A": [["Rh", 2.23], ["Rh", 2.15], ["Rh", 1.8]], "Rh_at_the_top": {"height_A": 0.82, "neighbours_A": {"Rh": [2.29, 2.31, 2.38, 2.44, 2.6, 2.67, 2.67, 2.78, 2.92]}, "next_atom_beyond_those_A": 3.41, "Voronoi_volume_A3": 13.2, "Bader_charge_e": 0.01}, "top_over_its_two_ends_eV": {"r²SCAN": [0.93, 0.93]}, "top_over_the_lowest_form_eV": {"r²SCAN": 0.93}}], "lowest_route_along_[1-10]": {"hops_in_a_repeat": 1, "repeat_A": {"[1-10]": 5.38, "[33-2]": 0.0}, "highest_hop": 1, "migration_barrier_eV": {"r²SCAN": 0.66, "PBEsol": 0.72, "RPBE": 0.61}}, "lowest_route_along_[33-2]": {"hops_in_a_repeat": 1, "repeat_A": {"[1-10]": 4.03, "[33-2]": 4.46}, "highest_hop": 2, "migration_barrier_eV": {"r²SCAN": 0.93, "PBEsol": 1.0, "RPBE": 0.85}}}], "result": {"in the perfect crystal": {"carried_in_r²SCAN_by": "the Rh vacancy", "activation_energy_eV": {"r²SCAN": 3.7, "PBEsol": 4.07, "RPBE": 3.44}}, "along [1-10]": {"carried_in_r²SCAN_by": "the Rh vacancy", "activation_energy_eV": {"r²SCAN": 2.32, "PBEsol": 2.58, "RPBE": 2.15}}, "along [33-2]": {"carried_in_r²SCAN_by": "the Rh vacancy", "activation_energy_eV": {"r²SCAN": 3.24, "PBEsol": 3.57, "RPBE": 3.01}}, "easiest_direction_less_the_perfect_crystal_eV": {"r²SCAN": -1.38, "PBEsol": -1.49, "RPBE": -1.29}, "agreement": "The methods agree on the sign. In r²SCAN, PBEsol and RPBE the activation energy is lower along the boundary. They span 0.20 eV, or 13% of the largest.", "log10_rates": {"about": "The common logarithm of (kT/h) exp(−E/kT), per second, with that activation energy as E. The prefactor is assumed, and entropies and correlation are left out, so it may be off by a few powers of ten.", "at_100_C": {"easiest direction": {"r²SCAN": -18.4, "PBEsol": -22.0, "RPBE": -16.1, "spread": 5.9}, "perfect crystal": {"r²SCAN": -37.1, "PBEsol": -42.1, "RPBE": -33.6, "spread": 8.5}}, "at_400_C": {"easiest direction": {"r²SCAN": -4.2, "PBEsol": -6.2, "RPBE": -2.9, "spread": 3.3}, "perfect crystal": {"r²SCAN": -14.6, "PBEsol": -17.3, "RPBE": -12.6, "spread": 4.7}}}}, "structures": {"of": "the Rh vacancy, at the boundary, relaxed in r²SCAN", "cell_A": [[9.4061, 4.4566, 0.0], [0.0, 8.9132, 0.0], [0.0, 0.0, 27.7499]], "boundary_at_z_A": 13.87, "symbols": "Rh Rh Rh Rh Rh Rh Rh Rh Rh Rh Rh Rh Rh Rh Rh Rh Rh Rh Rh Rh Rh Rh Rh Rh Rh Rh Rh Rh Rh Rh Rh Rh Rh Rh Rh Rh Rh Rh Rh Rh Rh Rh Rh Rh Rh Rh Rh Rh Rh Rh Rh Rh Rh Rh Rh Rh Rh Rh Rh Rh Rh Rh Rh Rh Rh Rh Rh Rh Rh Rh Rh Rh Rh Rh Rh Rh Rh Rh Rh Rh Rh Rh Rh Rh Rh Rh Rh Rh Rh Rh Rh Rh Rh Rh Rh Rh Rh Rh Rh Rh Rh Rh Rh Rh Rh Rh Rh Rh Rh Rh Rh Rh Rh Rh Rh Rh Rh Rh Rh Rh Rh Rh Rh Rh Rh Rh Rh Rh Rh Rh Rh Rh Rh Rh Rh Rh Rh Rh Rh Rh Rh Rh Rh Rh Rh Rh Rh Rh Rh Rh Rh Rh Rh Rh Rh Rh Rh Rh Rh Rh Rh Rh Rh Rh Rh Rh Rh", "lowest_form_A": [[1.34, 3.24, 0.0], [2.69, 1.21, 1.27], [2.69, 1.21, 26.48], [2.69, 7.7, 0.0], [4.03, 5.67, 1.27], [4.03, 5.67, 26.48], [4.03, 12.15, 0.0], [5.38, 10.12, 1.27], [5.38, 10.12, 26.48], [5.38, 7.7, 0.0], [6.72, 5.67, 1.27], [6.72, 5.67, 26.48], [6.72, 12.15, 0.0], [8.06, 10.12, 1.27], [8.06, 10.12, 26.48], [8.06, 7.7, 0.0], [9.41, 5.67, 1.27], [9.41, 5.67, 26.48], [9.41, 12.15, 0.0], [10.75, 10.12, 1.27], [10.75, 10.12, 26.48], [2.69, 3.65, 2.33], [1.34, 1.63, 3.51], [1.34, 4.05, 4.65], [2.68, 2.03, 5.8], [1.34, 0.0, 6.95], [1.34, 2.44, 8.1], [2.68, 0.42, 9.24], [2.66, 2.84, 10.4], [1.34, 0.85, 11.58], [2.68, 1.24, 13.86], [1.34, 3.26, 15.0], [1.34, 0.83, 16.16], [2.67, 2.84, 17.35], [2.68, 0.41, 18.5], [1.34, 2.44, 19.65], [1.34, 0.0, 20.8], [2.68, 2.03, 21.95], [1.34, 4.05, 23.1], [1.34, 1.63, 24.24], [2.69, 3.65, 25.42], [4.03, 8.11, 2.33], [2.69, 6.08, 3.51], [2.69, 8.51, 4.65], [4.03, 6.48, 5.8], [2.68, 4.46, 6.95], [2.69, 6.89, 8.09], [4.03, 4.86, 9.24], [4.02, 7.29, 10.38], [2.66, 5.24, 11.57], [2.69, 7.71, 12.61], [4.02, 5.66, 13.86], [2.69, 7.7, 15.13], [2.68, 5.26, 16.18], [4.03, 7.29, 17.37], [4.03, 4.86, 18.51], [2.69, 6.89, 19.66], [2.68, 4.46, 20.8], [4.03, 6.48, 21.95], [2.69, 8.51, 23.1], [2.69, 6.08, 24.24], [4.03, 8.11, 25.42], [5.37, 12.56, 2.33], [4.03, 10.54, 3.51], [4.03, 12.97, 4.65], [5.37, 10.94, 5.81], [4.03, 8.91, 6.94], [4.03, 11.35, 8.1], [5.37, 9.31, 9.24], [5.36, 11.75, 10.38], [4.01, 9.74, 11.56], [3.99, 12.16, 12.6], [5.37, 10.13, 13.87], [4.02, 12.16, 15.12], [4.03, 9.72, 16.19], [5.37, 11.75, 17.37], [5.37, 9.32, 18.51], [4.02, 11.35, 19.64], [4.03, 8.92, 20.8], [5.37, 10.94, 21.95], [4.03, 12.97, 23.1], [4.03, 10.54, 24.24], [5.37, 12.56, 25.42], [6.72, 8.11, 2.33], [5.38, 6.09, 3.51], [5.37, 8.51, 4.66], [6.72, 6.48, 5.81], [5.38, 4.46, 6.95], [5.38, 6.89, 8.1], [6.72, 4.86, 9.24], [6.73, 7.29, 10.38], [5.37, 5.27, 11.55], [5.38, 7.71, 12.61], [6.72, 5.67, 13.87], [5.37, 7.7, 15.14], [5.37, 5.27, 16.19], [6.72, 7.29, 17.37], [6.72, 4.86, 18.51], [5.38, 6.89, 19.66], [5.37, 4.46, 20.8], [6.72, 6.48, 21.95], [5.37, 8.51, 23.09], [5.37, 6.08, 24.24], [6.72, 8.1, 25.42], [8.06, 12.56, 2.33], [6.72, 10.54, 3.51], [6.72, 12.97, 4.66], [8.06, 10.94, 5.8], [6.72, 8.91, 6.95], [6.72, 11.34, 8.1], [8.06, 9.32, 9.24], [8.07, 11.74, 10.38], [6.72, 9.73, 11.55], [6.71, 12.17, 12.61], [8.06, 10.12, 13.86], [6.72, 12.16, 15.14], [6.72, 9.72, 16.19], [8.06, 11.74, 17.37], [8.06, 9.32, 18.51], [6.72, 11.35, 19.66], [6.72, 8.91, 20.8], [8.06, 10.94, 21.95], [6.72, 12.97, 23.09], [6.72, 10.54, 24.24], [8.06, 12.56, 25.42], [9.4, 8.11, 2.33], [8.06, 6.09, 3.51], [8.06, 8.51, 4.65], [9.4, 6.48, 5.8], [8.06, 4.46, 6.94], [8.07, 6.89, 8.1], [9.41, 4.87, 9.24], [9.43, 7.3, 10.4], [8.08, 5.29, 11.56], [8.1, 7.71, 12.6], [9.41, 5.7, 13.86], [8.06, 7.7, 15.12], [8.06, 5.27, 16.19], [9.41, 7.29, 17.35], [9.41, 4.86, 18.5], [8.07, 6.89, 19.64], [8.06, 4.46, 20.8], [9.4, 6.48, 21.95], [8.06, 8.51, 23.1], [8.06, 6.08, 24.24], [9.4, 8.1, 25.42], [10.75, 12.56, 2.33], [9.4, 10.54, 3.51], [9.4, 12.96, 4.65], [10.75, 10.94, 5.8], [9.41, 8.92, 6.95], [9.4, 11.35, 8.09], [10.75, 9.33, 9.26], [10.75, 11.75, 10.39], [9.43, 9.7, 11.57], [9.4, 12.17, 12.61], [10.75, 10.14, 13.87], [9.4, 12.16, 15.13], [9.41, 9.72, 16.18], [10.75, 11.74, 17.37], [10.75, 9.32, 18.5], [9.4, 11.35, 19.66], [9.4, 8.92, 20.8], [10.75, 10.94, 21.95], [9.4, 12.97, 23.1], [9.4, 10.54, 24.24], [10.75, 12.56, 25.42]], "top_of_the_easiest_route_A": [[1.34, 3.24, 0.0], [2.69, 1.21, 1.27], [2.69, 1.21, 26.48], [2.69, 7.7, 0.0], [4.03, 5.67, 1.27], [4.03, 5.67, 26.48], [4.03, 12.15, 0.0], [5.38, 10.12, 1.27], [5.38, 10.12, 26.48], [5.38, 7.7, 0.0], [6.72, 5.67, 1.27], [6.72, 5.67, 26.48], [6.72, 12.15, 0.0], [8.06, 10.12, 1.27], [8.06, 10.12, 26.48], [8.06, 7.7, 0.0], [9.41, 5.67, 1.27], [9.41, 5.67, 26.48], [9.41, 12.15, 0.0], [10.75, 10.12, 1.27], [10.75, 10.12, 26.48], [2.69, 3.66, 2.33], [1.34, 1.64, 3.51], [1.34, 4.07, 4.65], [2.68, 2.05, 5.8], [1.34, 0.03, 6.94], [1.34, 2.47, 8.1], [2.68, 0.45, 9.24], [2.67, 2.88, 10.39], [1.33, 0.92, 11.6], [2.7, 1.2, 13.88], [1.36, 3.18, 15.04], [1.35, 0.76, 16.2], [2.68, 2.8, 17.36], [2.69, 0.37, 18.51], [1.34, 2.4, 19.64], [1.34, -0.02, 20.8], [2.68, 2.0, 21.95], [1.34, 4.04, 23.1], [1.34, 1.62, 24.24], [2.68, 3.64, 25.42], [4.03, 8.11, 2.33], [2.69, 6.1, 3.51], [2.69, 8.52, 4.65], [4.04, 6.51, 5.81], [2.69, 4.49, 6.94], [2.69, 6.92, 8.09], [4.04, 4.88, 9.24], [4.03, 7.31, 10.38], [2.68, 5.27, 11.55], [2.68, 7.73, 12.61], [4.02, 5.65, 13.86], [2.68, 7.66, 15.13], [2.68, 5.22, 16.18], [4.03, 7.25, 17.37], [4.03, 4.83, 18.51], [2.69, 6.86, 19.66], [2.68, 4.43, 20.8], [4.03, 6.46, 21.95], [2.68, 8.49, 23.1], [2.69, 6.07, 24.24], [4.03, 8.1, 25.42], [5.37, 12.57, 2.33], [4.03, 10.56, 3.51], [4.03, 12.98, 4.65], [5.37, 10.96, 5.8], [4.03, 8.94, 6.94], [4.03, 11.38, 8.09], [5.36, 9.34, 9.24], [5.38, 11.77, 10.38], [4.01, 9.76, 11.55], [4.0, 12.18, 12.6], [5.38, 10.1, 13.86], [4.02, 12.12, 15.12], [4.03, 9.69, 16.19], [5.37, 11.71, 17.37], [5.38, 9.28, 18.51], [4.03, 11.31, 19.66], [4.03, 8.89, 20.8], [5.37, 10.92, 21.95], [4.03, 12.95, 23.1], [4.03, 10.53, 24.24], [5.37, 12.56, 25.42], [6.72, 8.11, 2.33], [5.38, 6.1, 3.51], [5.37, 8.53, 4.65], [6.72, 6.51, 5.8], [5.38, 4.49, 6.94], [5.38, 6.92, 8.09], [6.72, 4.91, 9.24], [6.74, 7.33, 10.39], [5.39, 5.3, 11.56], [5.4, 7.72, 12.6], [6.7, 5.66, 13.88], [5.37, 7.66, 15.12], [5.37, 5.23, 16.19], [6.72, 7.25, 17.36], [6.71, 4.83, 18.51], [5.37, 6.86, 19.66], [5.37, 4.43, 20.8], [6.72, 6.46, 21.95], [5.37, 8.49, 23.1], [5.37, 6.07, 24.24], [6.72, 8.1, 25.42], [8.06, 12.57, 2.33], [6.72, 10.56, 3.51], [6.72, 12.98, 4.65], [8.06, 10.96, 5.8], [6.72, 8.94, 6.94], [6.71, 11.38, 8.09], [8.04, 9.37, 9.23], [8.06, 11.82, 10.37], [6.73, 9.73, 11.55], [6.72, 12.19, 12.61], [8.07, 10.08, 13.83], [6.71, 12.11, 15.13], [6.72, 9.68, 16.18], [8.06, 11.7, 17.37], [8.06, 9.28, 18.5], [6.72, 11.31, 19.66], [6.72, 8.89, 20.8], [8.06, 10.92, 21.95], [6.72, 12.95, 23.1], [6.72, 10.53, 24.24], [8.06, 12.56, 25.42], [9.4, 8.11, 2.33], [8.06, 6.1, 3.51], [8.06, 8.53, 4.65], [9.4, 6.5, 5.79], [8.06, 4.49, 6.94], [8.06, 6.93, 8.1], [9.41, 4.93, 9.24], [9.41, 7.35, 10.37], [8.08, 5.38, 11.6], [9.38, 7.88, 12.89], [9.4, 5.56, 13.94], [8.04, 7.64, 15.04], [8.05, 5.22, 16.2], [9.4, 7.25, 17.34], [9.4, 4.82, 18.51], [8.06, 6.86, 19.64], [8.06, 4.43, 20.8], [9.4, 6.46, 21.95], [8.06, 8.49, 23.1], [8.06, 6.07, 24.24], [9.4, 8.1, 25.42], [10.75, 12.57, 2.33], [9.41, 10.55, 3.51], [9.4, 12.98, 4.65], [10.75, 10.96, 5.8], [9.41, 8.94, 6.94], [9.41, 11.39, 8.09], [10.77, 9.37, 9.23], [10.76, 11.82, 10.37], [9.41, 9.85, 11.43], [9.4, 12.21, 12.61], [10.74, 10.08, 13.83], [9.4, 12.08, 15.14], [9.4, 9.66, 16.18], [10.75, 11.7, 17.37], [10.74, 9.28, 18.5], [9.4, 11.31, 19.66], [9.4, 8.89, 20.8], [10.75, 10.92, 21.95], [9.4, 12.95, 23.1], [9.4, 10.53, 24.24], [10.75, 12.56, 25.42]]}, "run_times": ["search for forms and paths on the learned potential PET-MAD, 2 runs (167 to 169 atoms): 218 to 2,183 s each on 16 vCPUs (AMD EPYC, Intel Xeon).", "r²SCAN relaxations of forms, paths and saddles in the DFT code, 17 runs (167 to 169 atoms): 313 to 3,948 s each on 16 vCPUs (AMD EPYC).", "search for forms and paths on the learned potential PET-MAD, 12 runs (107 to 169 atoms): 2 to 1,868 s each on 8 vCPUs (AMD EPYC, Intel Xeon).", "r²SCAN single point, with a search for lower electronic states, in the DFT code, 19 runs (107 to 169 atoms): 33 to 100 s each on one H200.", "PBEsol stresses of the perfect crystal, for its lattice, in the DFT code (1 atoms): 6 s on 16 vCPUs (AMD EPYC).", "PBEsol single point, with a search for lower electronic states, in the DFT code, 6 runs (167 to 169 atoms): 29 to 37 s each on one H200.", "RPBE stresses of the perfect crystal, for its lattice, in the DFT code (1 atoms): 5 s on 16 vCPUs (AMD EPYC).", "RPBE single point, with a search for lower electronic states, in the DFT code, 8 runs (167 to 169 atoms): 30 to 42 s each on one H200.", "r²SCAN single point, with a search for lower electronic states, in the DFT code, 3 runs (109 to 169 atoms): 35 to 68 s each on one H100.", "PBEsol single point, with a search for lower electronic states, in the DFT code, 2 runs (168 to 169 atoms): 32 to 37 s each on one H100.", "r²SCAN relaxations of forms, paths and saddles in the DFT code, 6 runs (107 to 109 atoms): 347 to 619 s each on 8 vCPUs (AMD EPYC).", "PBEsol single point, with a search for lower electronic states, in the DFT code, 5 runs (107 to 109 atoms): 139 to 403 s each on 8 vCPUs (AMD EPYC).", "RPBE single point, with a search for lower electronic states, in the DFT code, 5 runs (107 to 109 atoms): 245 to 458 s each on 8 vCPUs (AMD EPYC)."]}